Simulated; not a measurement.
{"material": "Fm-3m Fe₃Si(110) on Fd-3m Co₃O₄(110)", "family": "metals on semiconductors and insulators", "design": {"substrate": "Co3O4", "film": "Fe3Si", "fit": 1}, "method": "One abrupt interface between two stoichiometric slabs in vacuum, at 0 K, with the film strained to the substrate. Indices are on the axes of each space group's standard setting. Each crystal was relaxed beforehand in r²SCAN+rVV10 in VASP. The learned potential PET-MAD ranked its faces and endings, and with D3 chose the arrangement, and but for magnetic metals and some other magnets set the film's thinning and inner displacements and each slab's far face, which DFT holds as they are. r²SCAN+rVV10 in our DFT code (PAW, 480 eV, dipole correction) relaxed up to 6 Å on each side of the interface, and the same atoms of each slab alone, for up to three pairs of endings. The values are those of the pair with the highest work of separation less the cost of its two cuts, which is the potential's less what the bare slabs gain in DFT. Band edges are those of the unstrained bulk crystals in HSE06, plus any spin–orbit shift from r²SCAN in VASP, lined up by the atoms' potentials in each slab's middle, and followed to the interface along any field there.", "check_against_measurements": {"summary": "The barriers were compared with published measurements on 249 pairs, whatever face was measured and with a pair's two barriers related by its measured gap, and were 0.45 eV off for electrons and 0.53 for holes (root mean square), with the largest misses on wide gaps. Their differences between two substrates under one metal beat predicting none, though for electrons only narrowly without the gaps of over 5 eV, but those between two metals on one substrate didn't: they were 0.44 eV off against 0.38, though 70% of those measured at 0.2 eV or more had the right sign. The works were compared with those of 62 pairs, mostly from liquid drops on ceramics or glass and then raised by 28% (the median by which the solid metals' calculated surface energies exceed their liquids' measured surface tensions), and were 0.76 J/m² too high on average, most of all on nitrides, SiC and diamond, and their differences were worse than predicting none (1.04 against 0.54 J/m²). The dipole is unchecked. Where two metals' barriers were calculated to differ by 0.65 eV or more, the measured difference was typically a third of that, so a ranking of metals is the calculation's, and may not hold in real contacts. The 25 electron barriers that were calculated at 0.6 eV or less, with 1.5 eV or more for holes, were 0.5 eV too low on average. About a fifth of the library was added after this comparison: most of its magnets, ordered alloys and semimetals, every crystal of over 24 atoms, and those with Pr, Nd or a noble gas. Eleven electron barriers with those metals, seven of them Cr's, were then 0.77 eV off, or 0.43 without Cr on BN, which was 2.2 eV too low. Three more were stopped unfinished.", "properties": {"electron barrier": {"bar": "missed, with an error in a change of substrate of 0.63 eV, against a bar of 0.40 and 1.31 for predicting no change", "least_change_taken_as_resolved": "0.65 eV"}, "hole barrier": {"bar": "missed, with an error in a change of substrate of 0.80 eV, against a bar of 0.40 and 1.71 for predicting no change", "least_change_taken_as_resolved": "0.8 eV"}}, "failed": {"a barrier's change between two metals on one substrate": "an error of 0.44 eV, against a bar of 0.40 and 0.38 for predicting no change", "work of separation": "an error in a change of 1.04 J/m², against a bar of 0.45 and 0.54 for predicting no change"}}, "known_limit": "Against measurements of liquid metals on crystals with a gap, this method's works of separation did worse than predicting no change. They are those of ideal, clean faces, and can be many times the measured ones, above all on diamond, SiC and nitrides. Our DFT code often warns that a k-mesh, which is shifted off Γ, lacks the crystal's symmetry. For 107 bulk crystals with that warning, the HSE06 gaps were within 0.1 eV of VASP's. Its effect on the slabs is untested.", "warnings": ["r²SCAN often makes a magnetic metal's moments too large, as it may Fe₃Si's.", "HSE06 can miss a magnet's gap by over 1 eV. It makes those of iron(III)'s and chromium(III)'s oxides too wide, and those of manganese(II)'s compounds too narrow.", "Only one relative direction of the two magnets' spins was tried.", "Nothing tests how far the two crystals would react in time, or whether this interface could be grown. Other faces, endings or oxygen contents can give very different values."], "caution": "Some of these results are doubtful; see the notes after them.", "substrate": {"formula": "Co3O4", "space_group": "Fd-3m", "lattice_lengths_A": [8.024, 8.024, 8.024], "face": "(110)", "cells_in_the_ending": 1, "outer_planes_before_relaxing": "CoO₂, Co₄O₄ at 1.6 Å, Co₂O₄ at 3.0 Å (the cut goes through a plane of Co₂O₄, and leaves it partly filled, with CoO₂)", "on_the_relaxed_bare_face": "each element's outermost atom lies at a depth of 0.0 Å for O and 0.2 Å for Co", "space_group_note": "The group is that without the spins. The cell was relaxed in a magnetic order of lower symmetry.", "hse06_gap_eV": 3.2, "r2scan_rvv10_gap_without_spin_orbit_coupling_eV": 1.04, "spin_orbit_coupling_included": false, "bare_ionisation_energy_eV": 7.04, "bare_electron_affinity_eV": 3.84}, "film": {"formula": "Fe3Si", "space_group": "Fm-3m", "lattice_lengths_A": [5.609, 5.609, 5.609], "face": "(110)", "cells_in_the_ending": 1, "outer_planes_before_relaxing": "Fe₃Si, Fe₃Si at 2.0 Å", "on_the_relaxed_bare_face": "each element's outermost atom lies at a depth of 0.0 Å for Fe and 0.1 Å for Si", "note": "The lattice lengths are the unstrained crystal's, and the bare levels the strained film's.", "bare_work_function_eV": 4.79}, "fit": "2 cells of Fe₃Si(110) on 1 of Co₃O₄(110), with [001] along [1-10], in 45.5 Å² and 160 atoms; the film is strained by +1.2% and +1.2% in the plane and −1.3% along its normal", "values": {"electron_barrier_eV": 1.36, "hole_barrier_eV": 1.84, "work_of_separation_J_per_m2": 2.39, "shortest_distance_across_A": 1.92, "interface_dipole_eV": -0.41}, "standard_errors": {}, "definitions": {"electron_barrier_eV": "The substrate's conduction edge less the Fermi level.", "hole_barrier_eV": "The Fermi level less the substrate's valence edge.", "work_of_separation_J_per_m2": "The energy to part the interface into two relaxed slabs, with the film still strained.", "shortest_distance_across_A": "The shortest distance between an atom of the substrate and one of the film.", "interface_dipole_eV": "How far joining raises the film's levels against the substrate's, from where a common vacuum level puts them."}, "search": ["the learned potential PET-MAD, with D3's dispersion, relaxed 32 placings, and has a work of separation of 2.70 J/m² for this one", "Co₃O₄ ends, before relaxing and in one cell of its face, in CoO₂, Co₄O₄ at 1.6 Å, Co₂O₄ at 3.0 Å (the cut goes through a plane of Co₂O₄, and leaves it partly filled, with CoO₂)", "Fe₃Si ends, before relaxing and in one cell of its face, in Fe₃Si, Fe₃Si at 2.0 Å", "the potential has no spin, and was given Ni in place of Co and Cr in place of Fe", "in the search, magnetic Co₃O₄ kept its bulk's structure throughout", "in the search, magnetic Fe₃Si kept its bulk's structure throughout"], "other_endings": [], "bonding": "shortest distance across 1.92 Å (Fe–O, the film's atom first); contacts within 1.17 times their covalent radii and 0.7 Å of both atoms' shortest: Fe–O 8.8 per nm² at 1.92–2.19 Å, Fe–Co 11.0 per nm² at 2.26–2.81 Å", "magnetism": ["bulk Co₃O₄ is antiferromagnetic, with 2.5 µB on Co, which came lowest from 2 collinear starts in VASP's r²SCAN before it was relaxed, by 16 meV for each magnetic atom; longer and non-collinear orders weren't tried, and the real crystal's may differ", "in our DFT code's spheres, which differ from VASP's, its magnetic atoms nearest the interface have 2.3 µB on Co, against 2.2 to 2.3 µB on Co at the bare face; inside the slab they have 2.3 µB on Co", "Co₃O₄'s cells are counted as magnetic ones, and its slab's moments needn't cancel", "bulk Fe₃Si is ferromagnetic, with 2.1 to 2.6 µB on Fe and 6.5 µB for each formula unit, which came lowest from 10 collinear starts in VASP's r²SCAN before it was relaxed, by 89 meV for each magnetic atom; longer and non-collinear orders weren't tried, and the real crystal's may differ", "in our DFT code's spheres, which differ from VASP's, its magnetic atoms nearest the interface have 2.5 to 2.9 µB on Fe, against 2.8 µB on Fe at the bare face; inside the slab they have 2.2 to 2.7 µB on Fe", "with spins started as in the bulk, the joined cell has 89.1 µB, and its parts 90.6"], "moments_of_the_structures_atoms_bohr_magnetons": [0.51, 2.57, 0.15, 2.6, -2.31, -0.2, -0.2, 0.06, 0.22, 0.06, 0.22, -0.09, 0.08, 0.09, -0.01, 0.07, -0.05, 2.33, -2.32, 0.0, 0.0, -0.05, 0.05, -0.05, 0.05, -0.05, 0.05, 0.0, -0.0, 0.05, -0.05, 2.33, -2.33, 0.0, 0.0, -0.05, 0.05, -0.05, 0.05, -0.05, 0.05, 0.0, 0.0, 0.05, -0.05, 2.33, -2.33, 0.0, -0.0, -0.05, 0.05, -0.05, 0.05, -0.05, 0.05, -0.0, 0.0, 0.05, -0.05, 2.33, -2.33, 0.0, 0.0, -0.05, 0.05, -0.05, 0.05, -0.05, 0.05, -0.0, -0.0, 0.05, -0.05, 2.32, -2.33, 0.0, 0.0, -0.05, 0.05, -0.05, 0.05, -0.05, 0.05, -0.0, 0.0, 0.05, -0.05, 2.33, -2.32, -0.0, -0.0, -0.05, 0.05, -0.05, 0.05, -0.05, 0.05, -0.03, 0.01, 0.09, -0.1, 2.31, -2.34, -0.35, -0.07, -0.1, 0.08, -0.1, 0.13, 0.1, -0.37, 0.15, 2.84, 2.69, 2.7, -0.11, 2.65, 2.18, 2.18, -0.09, 2.65, 2.2, 2.18, -0.09, 2.65, 2.22, 2.24, -0.07, 2.71, 2.02, 2.15, -0.08, 2.67, 2.59, 2.47, -0.08, 2.84, 2.69, 2.7, -0.1, 2.65, 2.18, 2.18, -0.09, 2.66, 2.2, 2.2, -0.09, 2.66, 2.34, 2.35, -0.08, 2.78, 2.12, 2.05, -0.08, 2.65, 2.84, 2.92, -0.09], "structure": {"cell_A": [[5.674, 0.0, 0.0], [0.0, 8.024, 0.0], [0.0, 0.0, 48.0]], "symbols": "O Co O Co Co Co Co O O O O O O Co Co O O Co Co Co Co O O O O O O Co Co O O Co Co Co Co O O O O O O Co Co O O Co Co Co Co O O O O O O Co Co O O Co Co Co Co O O O O O O Co Co O O Co Co Co Co O O O O O O Co Co O O Co Co Co Co O O O O O O Co Co O O Co Co Co Co O O O O O Co O Fe Fe Fe Si Fe Fe Fe Si Fe Fe Fe Si Fe Fe Fe Si Fe Fe Fe Si Fe Fe Fe Si Fe Fe Fe Si Fe Fe Fe Si Fe Fe Fe Si Fe Fe Fe Si Fe Fe Fe Si Fe Fe Fe Si", "substrate_atoms": 112, "positions_from_the_learned_potential_A": [[0.0, 0.9, 6.83], [0.0, 7.02, 6.98], [0.0, 5.12, 7.12], [0.0, 2.01, 8.4], [2.84, 0.0, 8.4], [4.26, 5.01, 8.4], [1.42, 5.01, 8.4], [1.27, 6.92, 8.4], [1.56, 3.11, 8.4], [4.4, 6.92, 8.4], [4.11, 3.11, 8.4], [0.0, 5.12, 9.67], [2.84, 4.91, 9.67], [2.84, 3.01, 9.81], [0.0, 7.02, 9.81], [0.0, 0.9, 9.96], [2.84, 1.11, 9.96], [2.84, 6.02, 11.23], [0.0, 4.01, 11.23], [1.42, 1.0, 11.23], [4.26, 1.0, 11.23], [4.11, 2.91, 11.23], [4.4, 7.12, 11.23], [1.56, 2.91, 11.23], [1.27, 7.12, 11.23], [2.84, 1.11, 12.5], [0.0, 0.9, 12.5], [5.67, 7.02, 12.65], [2.84, 3.01, 12.65], [2.84, 4.91, 12.8], [0.0, 5.12, 12.8], [0.0, 2.01, 14.07], [2.84, 0.0, 14.07], [4.26, 5.01, 14.07], [1.42, 5.01, 14.07], [1.27, 6.92, 14.07], [1.56, 3.11, 14.07], [4.4, 6.92, 14.07], [4.11, 3.11, 14.07], [5.67, 5.12, 15.34], [2.84, 4.91, 15.34], [2.84, 3.01, 15.49], [5.67, 7.02, 15.49], [0.0, 0.9, 15.63], [2.84, 1.11, 15.63], [2.84, 6.02, 16.91], [5.67, 4.01, 16.91], [1.42, 1.0, 16.91], [4.26, 1.0, 16.91], [4.11, 2.91, 16.91], [4.4, 7.12, 16.91], [1.56, 2.91, 16.91], [1.27, 7.12, 16.91], [2.84, 1.11, 18.18], [5.67, 0.9, 18.18], [0.0, 7.02, 18.32], [2.84, 3.01, 18.32], [2.84, 4.91, 18.47], [5.67, 5.12, 18.47], [5.67, 2.01, 19.74], [2.84, 0.0, 19.74], [4.26, 5.01, 19.74], [1.42, 5.01, 19.74], [1.27, 6.92, 19.74], [1.56, 3.11, 19.74], [4.4, 6.92, 19.74], [4.11, 3.11, 19.74], [0.0, 5.12, 21.02], [2.84, 4.91, 21.02], [2.84, 3.01, 21.16], [0.0, 7.02, 21.16], [5.67, 0.9, 21.31], [2.84, 1.11, 21.31], [2.84, 6.02, 22.58], [0.0, 4.01, 22.58], [1.42, 1.0, 22.58], [4.26, 1.0, 22.58], [4.11, 2.91, 22.58], [4.4, 7.12, 22.58], [1.56, 2.91, 22.58], [1.27, 7.12, 22.58], [2.84, 1.11, 23.85], [0.0, 0.9, 23.85], [0.0, 7.02, 24.0], [2.84, 3.01, 24.0], [2.84, 4.91, 24.14], [0.0, 5.12, 24.14], [0.0, 2.01, 25.42], [2.84, 0.0, 25.42], [4.26, 5.01, 25.42], [1.42, 5.01, 25.42], [1.27, 6.92, 25.42], [1.56, 3.11, 25.42], [4.4, 6.92, 25.42], [4.11, 3.11, 25.42], [0.0, 5.12, 26.69], [2.84, 4.91, 26.69], [2.84, 3.01, 26.84], [0.0, 7.02, 26.84], [0.0, 0.9, 26.98], [2.84, 1.11, 26.98], [2.84, 6.02, 28.25], [0.0, 4.01, 28.25], [1.42, 1.0, 28.25], [4.26, 1.0, 28.25], [4.11, 2.91, 28.25], [4.4, 7.12, 28.25], [1.56, 2.91, 28.25], [1.27, 7.12, 28.25], [2.84, 1.11, 29.53], [2.84, 3.01, 29.67], [2.84, 4.91, 29.82], [5.67, 3.82, 41.17], [1.41, 1.81, 41.17], [4.25, 1.81, 41.17], [2.83, 3.82, 41.17], [2.83, 1.81, 39.21], [4.25, 3.82, 39.21], [1.41, 3.82, 39.21], [5.67, 1.81, 39.21], [5.67, 3.82, 37.25], [1.41, 1.81, 37.25], [4.25, 1.81, 37.25], [2.83, 3.82, 37.25], [2.83, 1.81, 35.3], [4.25, 3.82, 35.3], [1.41, 3.82, 35.3], [5.67, 1.81, 35.3], [5.67, 3.82, 33.34], [1.41, 1.81, 33.34], [4.25, 1.81, 33.34], [2.83, 3.82, 33.34], [2.83, 1.81, 31.38], [4.25, 3.82, 31.38], [1.41, 3.82, 31.38], [5.67, 1.81, 31.38], [5.67, 7.83, 41.17], [1.41, 5.82, 41.17], [4.25, 5.82, 41.17], [2.83, 7.83, 41.17], [2.83, 5.82, 39.21], [4.25, 7.83, 39.21], [1.41, 7.83, 39.21], [5.67, 5.82, 39.21], [5.67, 7.83, 37.25], [1.41, 5.82, 37.25], [4.25, 5.82, 37.25], [2.83, 7.83, 37.25], [2.83, 5.82, 35.3], [4.25, 7.83, 35.3], [1.41, 7.83, 35.3], [5.67, 5.82, 35.3], [5.67, 7.83, 33.34], [1.41, 5.82, 33.34], [4.25, 5.82, 33.34], [2.83, 7.83, 33.34], [2.83, 5.82, 31.38], [4.25, 7.83, 31.38], [1.41, 7.83, 31.38], [5.67, 5.82, 31.38]], "relaxed_positions_A": [[0.0, 0.9, 6.83], [0.0, 7.02, 6.98], [0.0, 5.12, 7.12], [0.0, 2.01, 8.4], [2.84, 0.0, 8.4], [4.26, 5.01, 8.4], [1.42, 5.01, 8.4], [1.27, 6.92, 8.4], [1.56, 3.11, 8.4], [4.4, 6.92, 8.4], [4.11, 3.11, 8.4], [0.0, 5.12, 9.67], [2.84, 4.91, 9.67], [2.84, 3.01, 9.81], [0.0, 7.02, 9.81], [0.0, 0.9, 9.96], [2.84, 1.11, 9.96], [2.84, 6.02, 11.23], [0.0, 4.01, 11.23], [1.42, 1.0, 11.23], [4.26, 1.0, 11.23], [4.11, 2.91, 11.23], [4.4, 7.12, 11.23], [1.56, 2.91, 11.23], [1.27, 7.12, 11.23], [2.84, 1.11, 12.5], [0.0, 0.9, 12.5], [5.67, 7.02, 12.65], [2.84, 3.01, 12.65], [2.84, 4.91, 12.8], [0.0, 5.12, 12.8], [0.0, 2.01, 14.07], [2.84, 0.0, 14.07], [4.26, 5.01, 14.07], [1.42, 5.01, 14.07], [1.27, 6.92, 14.07], [1.56, 3.11, 14.07], [4.4, 6.92, 14.07], [4.11, 3.11, 14.07], [5.67, 5.12, 15.34], [2.84, 4.91, 15.34], [2.84, 3.01, 15.49], [5.67, 7.02, 15.49], [0.0, 0.9, 15.63], [2.84, 1.11, 15.63], [2.84, 6.02, 16.91], [5.67, 4.01, 16.91], [1.42, 1.0, 16.91], [4.26, 1.0, 16.91], [4.11, 2.91, 16.91], [4.4, 7.12, 16.91], [1.56, 2.91, 16.91], [1.27, 7.12, 16.91], [2.84, 1.11, 18.18], [5.67, 0.9, 18.18], [0.0, 7.02, 18.32], [2.84, 3.01, 18.32], [2.84, 4.91, 18.47], [5.67, 5.12, 18.47], [5.67, 2.01, 19.74], [2.84, 0.0, 19.74], [4.26, 5.01, 19.74], [1.42, 5.01, 19.74], [1.27, 6.92, 19.74], [1.56, 3.11, 19.74], [4.4, 6.92, 19.74], [4.11, 3.11, 19.74], [0.0, 5.12, 21.02], [2.84, 4.91, 21.02], [2.84, 3.01, 21.16], [0.0, 7.02, 21.16], [5.67, 0.9, 21.31], [2.84, 1.11, 21.31], [2.84, 6.02, 22.58], [0.0, 4.01, 22.58], [1.42, 1.0, 22.58], [4.26, 1.0, 22.58], [4.11, 2.91, 22.58], [4.4, 7.12, 22.58], [1.56, 2.91, 22.58], [1.27, 7.12, 22.58], [2.84, 1.11, 23.85], [0.0, 0.9, 23.85], [0.0, 7.02, 24.0], [2.84, 3.01, 24.0], [2.84, 4.91, 24.14], [0.0, 5.12, 24.14], [0.0, 2.0, 25.41], [2.84, -0.04, 25.39], [4.26, 5.01, 25.42], [1.42, 5.01, 25.43], [1.27, 6.91, 25.43], [1.56, 3.11, 25.38], [4.42, 6.91, 25.43], [4.12, 3.12, 25.38], [0.0, 5.1, 26.74], [2.84, 4.9, 26.68], [2.84, 3.0, 26.76], [-0.0, 6.99, 26.89], [0.01, 0.86, 26.97], [2.86, 1.11, 26.91], [2.82, 6.1, 28.23], [0.0, 4.02, 28.36], [1.39, 0.97, 28.2], [4.29, 0.97, 28.18], [4.17, 2.87, 28.1], [4.37, 7.15, 28.24], [1.51, 2.86, 28.1], [1.28, 7.15, 28.31], [2.87, 1.05, 29.51], [2.84, 3.05, 29.44], [2.51, 4.82, 29.7], [5.62, 3.87, 41.0], [1.37, 1.87, 41.0], [4.2, 1.87, 41.0], [2.79, 3.87, 41.0], [2.79, 1.87, 39.04], [4.2, 3.87, 39.04], [1.37, 3.87, 39.04], [5.62, 1.87, 39.04], [5.62, 3.87, 37.08], [1.37, 1.87, 37.08], [4.2, 1.87, 37.08], [2.79, 3.87, 37.08], [2.79, 1.87, 35.12], [4.19, 3.88, 35.13], [1.38, 3.88, 35.13], [5.62, 1.88, 35.12], [5.63, 3.91, 33.18], [1.35, 1.89, 33.19], [4.21, 1.88, 33.15], [2.77, 3.89, 33.15], [2.74, 1.85, 31.35], [4.31, 3.88, 31.13], [1.26, 3.95, 31.06], [5.66, 1.9, 31.25], [5.62, 7.88, 41.0], [1.37, 5.88, 41.0], [4.2, 5.88, 41.0], [2.79, 7.88, 41.0], [2.79, 5.88, 39.04], [4.2, 7.88, 39.04], [1.37, 7.88, 39.04], [5.62, 5.88, 39.04], [5.62, 7.88, 37.08], [1.37, 5.88, 37.08], [4.2, 5.88, 37.08], [2.79, 7.88, 37.08], [2.78, 5.89, 35.12], [4.2, 7.89, 35.07], [1.37, 7.89, 35.07], [5.62, 5.88, 35.1], [5.62, 7.91, 33.04], [1.38, 5.92, 33.12], [4.18, 5.92, 33.16], [2.78, 7.9, 33.04], [2.83, 5.93, 31.23], [4.23, 7.94, 30.79], [1.24, 7.87, 30.69], [5.57, 5.93, 31.26]], "largest_force_eV_per_A": 0.308}, "notes_on_the_results": {"warnings": ["Alone, the slab of Co₃O₄ has states deep in its gap, as a face that isn't fully reconstructed does. Its bare levels, the dipole and the work may therefore be far from a real surface's, and so may the line-up where the crystals hardly bond.", "Relaxation hadn't settled in the joined cell (0.31 eV/Å)."]}, "run_times": ["structure search with the learned potential PET-MAD and D3 (160 atoms): 134 s on 16 vCPUs (AMD EPYC).", "r²SCAN+rVV10 potentials and edges of a bulk crystal in our DFT code (14 atoms): 15 s on 16 vCPUs (AMD EPYC).", "HSE06 band edges of a bulk crystal in our DFT code (14 atoms): 31 s on 16 vCPUs (AMD EPYC).", "r²SCAN+rVV10 relaxation of a slab in our DFT code, 6 runs (48 to 160 atoms): 204 to 9,338 s each on 16 vCPUs (AMD EPYC, Intel Xeon).", "r²SCAN+rVV10 single point of a slab in our DFT code, 2 runs (112 to 160 atoms): 361 to 3,661 s each on 60 vCPUs (AMD EPYC).", "r²SCAN+rVV10 single point of a slab in our DFT code (48 atoms): 286 s on 16 vCPUs (Intel Xeon)."]}